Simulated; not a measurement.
{"property": "nucleation of a metal on a surface: a small cluster, flat against heaped", "metal": "Au", "atoms": 4, "substrate": "monolayer WSe₂", "series": ["Au clusters on monolayer WSe₂, by the number of atoms", "Clusters of 4 atoms on monolayer WSe₂, by the metal", "Clusters of 4 Au atoms, by the substrate"], "slab": "It's one free-standing layer. Its cell has 48 atoms.", "method": "Plane-wave PAW DFT, with a dipole correction, a 2×2 k-mesh and 0.03 eV of Gaussian smearing, from which the energies are extrapolated to none. r²SCAN+rVV10 (cutoff 450 eV) chose the structures. PBEsol (420 eV) and rev-vdW-DF2 (420 eV) relaxed those again wherever they give a value, with no wider search. Each of these has its own lattice constant. HSE06+D3(BJ) (420 eV) gives single points on r²SCAN+rVV10's structures. In the DFT code each final energy had a search for lower electronic states with collinear spins, which doesn't try every magnetic order. There is no spin–orbit, zero-point or thermal term, and no vibrations were calculated. The free atom is in each method's lowest state, which needn't be the real atom's.", "search": "The learned potentials PET-MAD-S v1.6.0 and PET-OMat-S v1.0.0 (with D3) and a third one relaxed 466 random, grown and altered starts, and any that split or came within 4.3 Å of its periodic image was dropped. r²SCAN+rVV10 at 450 eV on a 1×1 k-mesh shifted off Γ began to relax 13 of their low structures, and went on with 6, of which 3 had the full settings. A potential also chose some of the relaxations' steps, but every structure here ends on DFT's own forces (at most 0.06 eV/Å, or 0.08 in the other relaxed methods).", "definitions": "A cluster is heaped if an atom sits on top of others, or stands over 1.2 Å above one and clearly further from the slab, so an upright one counts. Any other is called flat, and can be tilted, puckered or even three-dimensional. Either may be a saddle. One under which a bond of the slab has parted counts apart, as reacted. Reactions, alloying and defects weren't searched for. But for their difference, the energies are of the lower of flat and heaped, and a positive binding is a gain.", "known_errors": "This method missed our own marks against measurements. In r²SCAN+rVV10, dimers' binding on metals had a median error of 47% (0.09 eV; always guessing the measured median gives 34%), too strong in 6 of 14, with the right sign in 10 of 11 changes over 0.1 eV. Lone atoms' binding, nearly all on metals, had a median error of 26% (0.53 eV; always guessing the measured median gives 15%), too strong in 21 of 26, with the right sign in 48 of 62 changes over 0.1 eV. Whether the flat cluster of six is the lower gave the observed wetting in 50 of 59 pairs, and wrongly said 'wets' in 9 and 'does not wet' in 0, while guessing that metals alone are wetted gets 50. No nitride, silica or passivated face was among these. A search of twice the effort from another seed, on 25 random pairs of this sort, ended over 0.1 eV lower for 8 of 129 structures and as much higher for 1 (by at most 1.2 eV, or 11% of that one's binding against free atoms). It found 6 forms that the first hadn't, and missed 3. With a denser mesh (and a metal one layer thicker) or a wider sheet, the binding per atom of 12 clusters of four against free atoms moved by at most 0.09 eV (2%). Heaped less flat moved by at most 0.11 eV (10% of its mean size), but for one case whose new search missed the lowest heap, by 2.0 eV.", "energies_eV": {"heaped less flat, for the whole cluster (positive if flat is lower)": {"r²SCAN+rVV10": -0.88, "PBEsol": -0.91, "rev-vdW-DF2": -0.8, "HSE06+D3(BJ)": -0.65}, "binding per atom, against lone adatoms": {"r²SCAN+rVV10": 1.32, "PBEsol": 1.27, "rev-vdW-DF2": 1.2, "HSE06+D3(BJ)": 1.18}, "binding of the last atom, against a lone adatom": {"r²SCAN+rVV10": 2.14, "PBEsol": 2.08, "rev-vdW-DF2": 1.96}, "energy per atom over the bulk metal": {"r²SCAN+rVV10": 1.55, "PBEsol": 1.45, "rev-vdW-DF2": 1.31}, "binding per atom, against free atoms": {"r²SCAN+rVV10": 2.27, "PBEsol": 2.28, "rev-vdW-DF2": 2.06, "HSE06+D3(BJ)": 2.13}, "binding against two clusters, of 2 and 2 atoms": {"r²SCAN+rVV10": 1.33, "PBEsol": 1.31, "rev-vdW-DF2": 1.09, "HSE06+D3(BJ)": 1.18}}, "agreement_on_the_sign": {"heaped less flat, for the whole cluster (positive if flat is lower)": "all 4 methods agree", "binding per atom, against lone adatoms": "all 4 methods agree"}, "structures_in_r²SCAN+rVV10": {"surface_cell_ang": [[13.2, 0.0], [6.6, 11.43]], "flat": {"shape": "planar", "raised_atoms": 0, "distances_between_neighbours_ang": [2.66, 2.67, 2.67, 2.67, 2.67], "each_atom's_nearest_in_the_slab_ang": ["Se 2.55", "Se 3.18", "Se 2.56", "Se 3.18"], "heights_over_the_clean_slab's_highest_atom_but_H_ang": [2.52, 3.14, 2.53, 3.12], "largest_move_of_a_slab_atom_but_H_ang": 0.05, "bader_charge_e": -0.16, "atoms'_Hirshfeld_moments_muB": [0.0, 0.0, 0.0, 0.0], "moment_of_the_cell_muB": 0.0, "highest_filled_and_lowest_empty_level_on_the_mesh_from_the_vacuum_eV": [-5.47, -4.42], "binding_within_the_cluster_lifted_off_and_frozen_eV": 6.62, "binding_of_that_frozen_cluster_to_the_slab_eV": 1.58, "distance_to_its_periodic_image_ang": 9.6, "atoms_from_its_middle_ang": ["Au -0.66 1.16 -0.31", "Au 1.94 1.10 0.31", "Au 0.66 -1.16 -0.30", "Au -1.94 -1.11 0.30"], "nearest_slab_atoms_ang": ["Se -0.86 1.47 -2.83", "Se 0.84 -1.47 -2.83", "Se -2.50 -1.44 -2.82", "Se 2.49 1.44 -2.81"]}, "heaped": {"shape": "planar", "raised_atoms": 2, "distances_between_neighbours_ang": [2.52, 2.56, 2.63, 2.71], "each_atom's_nearest_in_the_slab_ang": ["Se 4.06", "Se 2.39", "Se 2.54", "Se 4.94"], "heights_over_the_clean_slab's_highest_atom_but_H_ang": [3.71, 2.32, 2.27, 4.87], "largest_move_of_a_slab_atom_but_H_ang": 0.06, "bader_charge_e": -0.26, "atoms'_Hirshfeld_moments_muB": [0.0, 0.0, 0.0, 0.0], "moment_of_the_cell_muB": 0.0, "highest_filled_and_lowest_empty_level_on_the_mesh_from_the_vacuum_eV": [-5.65, -3.98], "binding_within_the_cluster_lifted_off_and_frozen_eV": 6.6, "binding_of_that_frozen_cluster_to_the_slab_eV": 2.5, "distance_to_its_periodic_image_ang": 9.7, "atoms_from_its_middle_ang": ["Au -0.57 -0.33 0.42", "Au 1.44 0.84 -0.98", "Au -2.36 -1.34 -1.02", "Au 1.49 0.83 1.58"], "nearest_slab_atoms_ang": ["Se 1.64 0.97 -3.36", "Se -3.32 -1.89 -3.31", "Se -0.01 -1.89 -3.29", "Se -1.67 0.97 -3.29"]}}, "states_in_HSE06+D3(BJ)": {"flat": {"moment_of_the_cell_muB": 0.0, "highest_filled_and_lowest_empty_level_on_the_mesh_from_the_vacuum_eV": [-5.47, -4.08]}, "heaped": {"moment_of_the_cell_muB": 0.0, "highest_filled_and_lowest_empty_level_on_the_mesh_from_the_vacuum_eV": [-5.65, -3.7]}, "clean slab": {"band_edges_from_the_vacuum_on_a_3x3_mesh_through_Gamma_eV": [-5.48, -3.44]}, "D3's_part_of_heaped_less_flat_which_can_jump_with_coordination_eV": 0.29}, "lone_adatom": {"binding_against_the_free_atom_eV": {"r²SCAN+rVV10": 0.95, "PBEsol": 1.01, "rev-vdW-DF2": 0.86, "HSE06+D3(BJ)": 0.95}, "in_r²SCAN+rVV10": {"each_atom's_nearest_in_the_slab_ang": ["Se 2.61"], "heights_over_the_clean_slab's_highest_atom_but_H_ang": [2.17], "largest_move_of_a_slab_atom_but_H_ang": 0.02, "bader_charge_e": -0.11, "atoms'_Hirshfeld_moments_muB": [0.6], "moment_of_the_cell_muB": 1.0, "highest_filled_and_lowest_empty_level_on_the_mesh_from_the_vacuum_eV": [-5.12, -4.5]}}, "free_atom's_unpaired_electrons": {"r²SCAN+rVV10": 1.0, "PBEsol": 1.0, "rev-vdW-DF2": 1.0, "HSE06+D3(BJ)": 1.0}, "bulk_metal_cohesive_energy_eV": {"r²SCAN+rVV10": 3.82, "PBEsol": 3.73, "rev-vdW-DF2": 3.37}, "clean_slab_in_r²SCAN+rVV10": {"band_edges_from_the_vacuum_on_a_3x3_mesh_through_Gamma_eV": [-5.35, -3.64]}, "other_runs": "Those of the lone adatom, the clean slab and the other references are in this pair's record of two atoms, and each smaller cluster's in its own.", "run_times": ["relaxations with a learned potential, and not DFT, 4 runs (52 atoms): 2 to 21 s each on one shared H100.", "search for a cluster's structures on the learned potential PET-MAD-S v1.6.0 (52 atoms): 262 s on 8 vCPUs (AMD EPYC).", "search for a cluster's structures on the learned potential PET-OMat-S v1.0.0 (52 atoms): 234 s on 8 vCPUs (AMD EPYC).", "r²SCAN+rVV10 points of a first look at a cluster, in the DFT code, 4 runs (52 atoms): 94 to 219 s each on 8 vCPUs (AMD EPYC, Intel Xeon).", "r²SCAN+rVV10 points of a first look at a cluster (first steps chosen on PET-MAD-S v1.6.0, corrected to them), in the DFT code, 5 runs (52 atoms): 99 to 110 s each on 8 vCPUs (AMD EPYC).", "r²SCAN+rVV10 points of a first look at a cluster (first steps chosen on PET-OMat-S v1.0.0, corrected to them), in the DFT code, 4 runs (52 atoms): 112 to 382 s each on 8 vCPUs (AMD EPYC, Intel Xeon).", "r²SCAN+rVV10 points that relax a cluster, with the search for lower states (first steps chosen on PET-OMat-S v1.0.0, corrected to them), in the DFT code, 2 runs (52 atoms): 521 to 1,699 s each on 16 vCPUs (AMD EPYC 9755, Intel Xeon).", "r²SCAN+rVV10 points that relax a cluster, with the search for lower states, in the DFT code (52 atoms): 320 s on 16 vCPUs (AMD EPYC).", "PBEsol points that relax a cluster, with the search for lower states (first steps chosen on PET-OMat-S v1.0.0, corrected to them), in the DFT code, 2 runs (52 atoms): 83 to 404 s each on 16 vCPUs (AMD EPYC).", "rev-vdW-DF2 points that relax a cluster, with the search for lower states (first steps chosen on PET-OMat-S v1.0.0, corrected to them), in the DFT code, 2 runs (52 atoms): 159 to 176 s each on 16 vCPUs (AMD EPYC).", "HSE06+D3(BJ) single point of a cluster on its slab, with the search for lower states, in the DFT code, 2 runs (52 atoms): 1,780 to 2,158 s each on 32 vCPUs (AMD EPYC 9755).", "r²SCAN+rVV10 single points of a cluster lifted off its slab, with the search for lower states, in the DFT code, 2 runs (4 atoms): 61 to 126 s each on 8 vCPUs (AMD EPYC, Intel Xeon)."]}